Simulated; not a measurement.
{"material": "R-3c Al₂O₃(0001) on Fdd2 PtF₄(100)", "family": "junctions of semiconductors and insulators", "design": {"substrate": "PtF4", "film": "Al2O3", "fit": 1}, "method": "One abrupt interface between two stoichiometric slabs in vacuum, at 0 K, with the film strained to the substrate. Indices are on the axes of each space group's standard setting. Each crystal was relaxed beforehand in r²SCAN+rVV10 in VASP. The learned potential PET-MAD ranked its faces and endings, and with D3 chose the arrangement, and but for magnetic metals and some other magnets set the film's thinning and inner displacements and each slab's far face, which DFT holds as they are. r²SCAN+rVV10 in our DFT code (PAW, 480 eV, dipole correction) relaxed up to 6 Å on each side of the interface, and the same atoms of each slab alone, for up to three pairs of endings. The values are those of the pair with the highest work of separation less the cost of its two cuts, which is the potential's less what the bare slabs gain in DFT. Band edges are those of the unstrained bulk crystals in HSE06, plus any spin–orbit shift from r²SCAN in VASP, lined up by the atoms' potentials in each slab's middle, and followed to the interface along any field there.", "check_against_measurements": {"summary": "The valence offsets were compared with published measurements on 103 pairs, whatever face was measured, and the conduction offsets on 40, many of them derived from measured gaps. They were 0.91 and 0.93 eV off (root mean square). Half of the valence offsets were within 0.38 eV, but 19 missed by over 1 eV, and the worst by 3.9 eV. Sorted afterwards, those with a face that is said to be made neutral by a partly filled plane, or with a warning of a field, did no better than predicting no change, and those with a gap of over 6 eV were about 1.2 eV off. The work and the dipole are unchecked. About a fifth of the library was added after this comparison: most of its magnets, ordered alloys and semimetals, every crystal of over 24 atoms, and those with Pr, Nd or a noble gas.", "properties": {"valence offset": {"bar": "missed, with a mean error in a change of 0.92 eV, against a bar of 0.35 and 1.76 for predicting no change", "least_change_taken_as_resolved": "0.95 eV"}, "conduction offset": {"bar": "missed, with a mean error in a change of 0.70 eV, against a bar of 0.35 and 1.42 for predicting no change", "least_change_taken_as_resolved": "0.95 eV"}}}, "known_limit": "Our DFT code often warns that a k-mesh, which is shifted off Γ, lacks the crystal's symmetry. For 107 bulk crystals with that warning, the HSE06 gaps were within 0.1 eV of VASP's. Its effect on the slabs is untested.", "warnings": ["Nothing tests how far the two crystals would react in time, or whether this interface could be grown. Other faces, endings or oxygen contents can give very different values."], "caution": "Some of these results are doubtful; see the notes after them.", "substrate": {"formula": "PtF4", "space_group": "Fdd2", "lattice_lengths_A": [9.236, 9.595, 5.534], "face": "(100)", "cells_in_the_ending": 1, "outer_planes_before_relaxing": "F₂, Pt at 1.2 Å, F₄ at 2.3 Å (the cut goes through a plane of F₄, and leaves it partly filled, with F₂)", "on_the_relaxed_bare_face": "each element's outermost atom lies at a depth of 0.0 Å for F and 1.4 Å for Pt", "hse06_gap_eV": 3.3, "r2scan_rvv10_gap_without_spin_orbit_coupling_eV": 1.82, "spin_orbit_coupling_included": true, "bare_ionisation_energy_eV": 11.75, "bare_electron_affinity_eV": 8.44}, "film": {"formula": "Al2O3", "space_group": "R-3c", "lattice_lengths_A": [4.749, 4.749, 12.952], "face": "(0001)", "cells_in_the_ending": 1, "outer_planes_before_relaxing": "Al, O₃ at 0.8 Å, Al at 1.7 Å, Al at 2.2 Å", "on_the_relaxed_bare_face": "each element's outermost atom lies at a depth of 0.0 Å for Al and 0.1 Å for O", "note": "The lattice lengths are the unstrained crystal's, and the bare levels the strained film's.", "hse06_gap_eV": 8.2, "r2scan_rvv10_gap_without_spin_orbit_coupling_eV": 7.18, "spin_orbit_coupling_included": false, "bare_ionisation_energy_eV": 7.79, "bare_electron_affinity_eV": -0.41}, "fit": "4 cells of Al₂O₃(0001) on 3 of PtF₄(100), with [11-20] along [01-3], in 79.6 Å² and 280 atoms; the film is strained by +1.0% and +0.9% in the plane and −0.4% along its normal", "values": {"valence_offset_eV": 0.94, "conduction_offset_eV": 5.84, "work_of_separation_J_per_m2": 0.94, "shortest_distance_across_A": 1.81, "interface_dipole_eV": -3.02, "alignment": "staggered (type II), with the lower conduction edge in PtF₄ and the higher valence edge in Al₂O₃"}, "standard_errors": {}, "definitions": {"valence_offset_eV": "The film's valence edge less the substrate's.", "conduction_offset_eV": "The film's conduction edge less the substrate's.", "work_of_separation_J_per_m2": "The energy to part the interface into two relaxed slabs, with the film still strained.", "shortest_distance_across_A": "The shortest distance between an atom of the substrate and one of the film.", "interface_dipole_eV": "How far joining raises the film's levels against the substrate's, from where a common vacuum level puts them."}, "search": ["the learned potential PET-MAD, with D3's dispersion, relaxed 32 placings, and has a work of separation of 1.35 J/m² for this one", "PtF₄ ends, before relaxing and in one cell of its face, in F₂, Pt at 1.2 Å, F₄ at 2.3 Å (the cut goes through a plane of F₄, and leaves it partly filled, with F₂)", "Al₂O₃ ends, before relaxing and in one cell of its face, in Al, O₃ at 0.8 Å, Al at 1.7 Å, Al at 2.2 Å"], "other_endings": [], "bonding": "shortest distance across 1.81 Å (Al–F, the film's atom first); contacts within 1.17 times their covalent radii and 0.7 Å of both atoms' shortest: Al–F 5.0 per nm² at 1.81–1.84 Å", "structure": {"cell_A": [[8.3, 4.798, 0.0], [-8.3, 4.798, 0.0], [0.0, 0.0, 50.4]], "symbols": "F F Pt F F F F Pt F F F F Pt F F F F Pt F F F F Pt F F F F Pt F F F F Pt F F F F Pt F F F F Pt F F F F Pt F F F F Pt F F F F Pt F F F F Pt F F F F Pt F F F F Pt F F F F Pt F F F F Pt F F F F Pt F F F F Pt F F F F Pt F F F F Pt F F F F Pt F F F F Pt F F F F Pt F F Al O O O Al Al O O O Al Al O O O Al Al O O O Al Al O O O Al Al O O O Al Al O O O Al Al O O O Al Al O O O Al Al O O O Al Al O O O Al Al O O O Al Al O O O Al Al O O O Al Al O O O Al Al O O O Al Al O O O Al Al O O O Al Al O O O Al Al O O O Al Al O O O Al Al O O O Al Al O O O Al Al O O O Al Al O O O Al Al O O O Al Al O O O Al Al O O O Al Al O O O Al Al O O O Al Al O O O Al Al O O O Al", "substrate_atoms": 120, "positions_from_the_learned_potential_A": [[0.37, 4.91, 7.11], [-1.09, 7.33, 7.39], [1.18, 3.96, 8.49], [-2.73, 4.89, 8.2], [0.55, 5.49, 9.65], [-0.67, 7.75, 9.95], [2.12, 7.82, 8.88], [1.17, 7.16, 10.51], [2.78, 6.45, 11.18], [0.01, 6.48, 12.03], [-6.88, 4.07, 11.58], [-4.21, 4.08, 11.95], [-0.03, 4.8, 13.04], [1.25, 5.6, 14.17], [-1.5, 5.61, 14.18], [2.65, 8.01, 14.2], [-0.14, 8.0, 14.21], [4.12, 7.2, 15.34], [-0.14, 6.39, 16.48], [2.65, 6.38, 16.49], [-4.27, 3.98, 16.51], [1.25, 8.79, 16.52], [2.74, 4.8, 17.65], [-1.52, 5.6, 18.79], [1.26, 5.61, 18.79], [-0.12, 8.01, 18.82], [2.63, 8.0, 18.82], [1.35, 7.2, 19.96], [2.67, 6.43, 21.07], [0.0, 6.42, 21.33], [-6.89, 4.04, 21.11], [-4.1, 3.92, 21.75], [-0.2, 4.8, 22.47], [0.75, 5.61, 24.03], [-2.0, 5.42, 23.13], [2.32, 7.87, 23.48], [-1.31, 7.65, 24.77], [2.6, 6.3, 24.68], [-2.06, 5.45, 25.83], [1.85, 7.64, 25.93], [-5.16, 4.91, 7.11], [1.68, 2.53, 7.39], [-4.35, 3.96, 8.49], [0.04, 0.1, 8.2], [-4.98, 5.49, 9.65], [2.1, 2.95, 9.95], [4.89, 3.02, 8.88], [3.94, 2.36, 10.51], [-2.75, 6.45, 11.18], [2.77, 1.69, 12.03], [4.18, 4.07, 11.58], [6.85, 4.08, 11.95], [-5.56, 4.8, 13.04], [-4.29, 5.6, 14.17], [1.26, 0.81, 14.18], [5.41, 3.21, 14.2], [2.63, 3.2, 14.21], [-1.41, 7.2, 15.34], [2.63, 1.6, 16.48], [-2.89, 6.38, 16.49], [6.8, 3.98, 16.51], [4.01, 4.0, 16.52], [-2.8, 4.8, 17.65], [1.25, 0.8, 18.79], [-4.27, 5.61, 18.79], [2.65, 3.21, 18.82], [5.4, 3.2, 18.82], [4.12, 2.4, 19.96], [-2.85, 6.41, 21.03], [2.79, 1.62, 21.27], [3.98, 4.1, 20.96], [6.76, 4.13, 21.4], [-5.6, 4.79, 22.48], [-4.54, 5.47, 24.07], [1.08, 1.1, 23.07], [4.71, 3.02, 23.11], [1.26, 2.42, 25.32], [-2.86, 6.61, 24.46], [-8.06, 4.75, 25.47], [4.5, 2.91, 25.68], [5.91, 4.91, 7.11], [-3.85, 2.53, 7.39], [6.71, 3.96, 8.49], [2.81, 4.89, 8.2], [6.08, 5.49, 9.65], [-3.44, 2.95, 9.95], [-0.64, 3.02, 8.88], [-1.59, 2.36, 10.51], [0.02, 1.65, 11.18], [-2.76, 1.69, 12.03], [-1.35, 4.07, 11.58], [1.32, 4.08, 11.95], [5.5, 4.8, 13.04], [6.78, 5.6, 14.17], [4.03, 5.61, 14.18], [-0.12, 3.21, 14.2], [-2.9, 3.2, 14.21], [1.35, 2.4, 15.34], [5.4, 6.39, 16.48], [-0.12, 1.59, 16.49], [1.26, 3.98, 16.51], [-1.52, 4.0, 16.52], [8.27, 4.8, 17.65], [4.01, 5.6, 18.79], [6.8, 5.61, 18.79], [-2.89, 3.21, 18.82], [-0.14, 3.2, 18.82], [-1.41, 2.4, 19.96], [-0.11, 1.64, 21.08], [-2.79, 1.69, 21.34], [-1.4, 4.04, 21.06], [1.38, 4.04, 21.77], [5.25, 4.78, 22.32], [6.42, 5.37, 23.8], [3.46, 5.19, 23.29], [-0.75, 3.24, 23.6], [4.25, 6.95, 25.31], [-0.19, 1.51, 24.51], [2.59, 4.61, 25.81], [-1.53, 1.86, 25.89], [-5.76, 3.54, 43.29], [1.1, 7.46, 43.12], [-5.81, 5.23, 43.12], [-0.13, 0.33, 43.12], [-0.23, 8.34, 42.25], [-3.0, 3.54, 41.98], [-0.24, 6.85, 40.98], [6.78, 4.29, 40.98], [-7.24, 4.28, 40.98], [-5.77, 3.54, 40.11], [-0.23, 8.34, 39.65], [-5.77, 5.01, 38.82], [-4.49, 2.81, 38.82], [1.27, 7.6, 38.82], [1.15, 1.14, 37.99], [-5.76, 3.54, 37.49], [-7.15, 4.47, 36.67], [-4.27, 4.27, 36.66], [6.57, 4.27, 36.67], [-0.23, 8.34, 35.84], [1.15, 5.94, 35.34], [-0.23, 0.21, 34.51], [1.04, 7.6, 34.51], [-1.5, 7.6, 34.52], [-5.76, 3.54, 33.69], [-0.23, 8.34, 33.19], [2.54, 6.87, 32.36], [-7.03, 4.27, 32.36], [-4.5, 4.27, 32.36], [1.15, 1.14, 31.48], [-5.77, 3.55, 31.0], [1.13, 7.42, 30.22], [-5.85, 5.22, 30.19], [-0.12, 0.38, 30.22], [-0.23, 8.35, 29.15], [1.14, 5.92, 28.92], [-0.21, 6.79, 28.06], [6.73, 4.3, 28.06], [-7.19, 4.33, 28.1], [-5.8, 3.46, 27.55], [-1.61, 5.94, 43.29], [-3.05, 5.06, 43.12], [-1.66, 7.62, 43.12], [4.02, 2.73, 43.12], [-4.38, 5.94, 42.25], [1.15, 5.94, 41.98], [-4.39, 4.45, 40.98], [2.63, 1.89, 40.98], [-3.09, 6.68, 40.98], [-1.62, 5.94, 40.11], [-4.38, 5.94, 39.65], [-1.62, 7.41, 38.82], [-0.34, 5.2, 38.82], [-2.88, 5.2, 38.82], [5.3, 3.54, 37.99], [-1.61, 5.94, 37.49], [-3.0, 6.87, 36.67], [-0.12, 6.67, 36.66], [2.42, 1.88, 36.67], [-4.38, 5.94, 35.84], [-3.0, 3.54, 35.34], [3.92, 2.61, 34.51], [-3.11, 5.2, 34.51], [-5.65, 5.2, 34.52], [-1.61, 5.94, 33.69], [-4.38, 5.94, 33.19], [-1.61, 4.47, 32.36], [-2.88, 6.67, 32.36], [-0.35, 6.67, 32.36], [5.3, 3.54, 31.49], [-1.62, 5.94, 31.0], [-3.02, 5.02, 30.2], [-1.7, 7.61, 30.21], [4.04, 2.79, 30.22], [-4.39, 5.95, 29.13], [-3.03, 3.54, 28.9], [-4.39, 4.39, 28.02], [2.59, 1.97, 28.03], [-3.04, 6.72, 28.11], [-1.61, 5.9, 27.57], [2.54, 3.54, 43.29], [1.1, 2.66, 43.12], [2.49, 5.23, 43.12], [-0.13, 5.13, 43.12], [-0.23, 3.54, 42.25], [5.3, 3.54, 41.98], [-0.24, 2.05, 40.98], [-1.52, 4.29, 40.98], [1.06, 4.28, 40.98], [2.53, 3.54, 40.11], [-0.23, 3.54, 39.65], [2.53, 5.01, 38.82], [3.81, 2.81, 38.82], [1.27, 2.8, 38.82], [1.15, 5.94, 37.99], [2.54, 3.54, 37.49], [1.15, 4.47, 36.67], [4.03, 4.27, 36.66], [-1.73, 4.27, 36.67], [-0.23, 3.54, 35.84], [1.15, 1.14, 35.34], [-0.23, 5.01, 34.51], [1.04, 2.81, 34.51], [-1.5, 2.8, 34.52], [2.54, 3.54, 33.69], [-0.23, 3.54, 33.19], [2.54, 2.07, 32.36], [1.27, 4.27, 32.36], [3.8, 4.27, 32.36], [1.15, 5.94, 31.5], [2.54, 3.53, 31.0], [1.15, 2.62, 30.23], [2.43, 5.2, 30.24], [-0.12, 5.19, 30.22], [-0.23, 3.53, 29.19], [1.19, 1.16, 28.88], [-0.19, 2.0, 28.14], [-1.57, 4.26, 28.11], [1.08, 4.33, 28.09], [2.55, 3.64, 27.44], [-1.61, 1.14, 43.29], [5.25, 5.06, 43.12], [-1.66, 2.83, 43.12], [-4.28, 2.73, 43.12], [3.92, 5.94, 42.25], [1.15, 1.14, 41.98], [3.91, 4.45, 40.98], [2.63, 6.69, 40.98], [-3.09, 1.88, 40.98], [-1.62, 1.14, 40.11], [3.92, 5.94, 39.65], [-1.62, 2.61, 38.82], [-0.34, 0.41, 38.82], [5.42, 5.2, 38.82], [-3.0, 3.54, 37.99], [-1.61, 1.14, 37.49], [-3.0, 2.07, 36.67], [-0.12, 1.87, 36.66], [2.42, 6.67, 36.67], [3.92, 5.94, 35.84], [5.3, 3.54, 35.34], [-4.38, 2.61, 34.51], [5.19, 5.2, 34.51], [2.65, 5.2, 34.52], [-1.61, 1.14, 33.69], [3.92, 5.94, 33.19], [6.69, 4.47, 32.36], [-2.88, 1.87, 32.36], [-0.35, 1.88, 32.36], [-3.0, 3.54, 31.49], [-1.61, 1.14, 31.01], [5.29, 5.01, 30.23], [-1.71, 2.81, 30.23], [-4.27, 2.79, 30.23], [3.92, 5.92, 29.21], [5.32, 3.54, 28.89], [3.96, 4.4, 28.12], [2.6, 6.65, 28.16], [-3.07, 1.92, 28.12], [-1.6, 1.17, 27.59]], "relaxed_positions_A": [[0.37, 4.91, 7.11], [-1.09, 7.33, 7.39], [1.18, 3.96, 8.49], [-2.73, 4.89, 8.2], [0.55, 5.49, 9.65], [-0.67, 7.75, 9.95], [2.12, 7.82, 8.88], [1.17, 7.16, 10.51], [2.78, 6.45, 11.18], [0.01, 6.48, 12.03], [-6.88, 4.07, 11.58], [-4.21, 4.08, 11.95], [-0.03, 4.8, 13.04], [1.25, 5.6, 14.17], [-1.5, 5.61, 14.18], [2.65, 8.01, 14.2], [-0.14, 8.0, 14.21], [4.12, 7.2, 15.34], [-0.14, 6.39, 16.48], [2.65, 6.38, 16.49], [-4.27, 3.98, 16.51], [1.25, 8.79, 16.52], [2.74, 4.8, 17.65], [-1.52, 5.6, 18.79], [1.26, 5.61, 18.79], [-0.12, 8.01, 18.82], [2.63, 8.0, 18.82], [1.35, 7.2, 19.96], [2.65, 6.42, 21.08], [-0.01, 6.4, 21.27], [-6.93, 4.01, 21.11], [-4.12, 3.95, 21.69], [-0.19, 4.8, 22.49], [0.75, 5.69, 24.03], [-1.98, 5.42, 23.11], [2.46, 7.88, 23.49], [-1.32, 7.7, 24.67], [2.62, 6.29, 24.68], [-2.01, 5.48, 25.83], [1.88, 7.64, 25.92], [-5.16, 4.91, 7.11], [1.68, 2.53, 7.39], [-4.35, 3.96, 8.49], [0.04, 0.1, 8.2], [-4.98, 5.49, 9.65], [2.1, 2.95, 9.95], [4.89, 3.02, 8.88], [3.94, 2.36, 10.51], [-2.75, 6.45, 11.18], [2.77, 1.69, 12.03], [4.18, 4.07, 11.58], [6.85, 4.08, 11.95], [-5.56, 4.8, 13.04], [-4.29, 5.6, 14.17], [1.26, 0.81, 14.18], [5.41, 3.21, 14.2], [2.63, 3.2, 14.21], [-1.41, 7.2, 15.34], [2.63, 1.6, 16.48], [-2.89, 6.38, 16.49], [6.8, 3.98, 16.51], [4.01, 4.0, 16.52], [-2.8, 4.8, 17.65], [1.25, 0.8, 18.79], [-4.27, 5.61, 18.79], [2.65, 3.21, 18.82], [5.4, 3.2, 18.82], [4.12, 2.4, 19.96], [-2.88, 6.4, 21.05], [2.74, 1.66, 21.17], [3.97, 4.08, 20.95], [6.74, 4.12, 21.36], [-5.59, 4.83, 22.47], [-4.5, 5.46, 24.14], [1.18, 1.21, 23.1], [4.67, 2.98, 23.1], [1.26, 2.38, 25.38], [-2.85, 6.61, 24.46], [-7.98, 4.7, 25.35], [4.53, 2.94, 25.66], [5.91, 4.91, 7.11], [-3.85, 2.53, 7.39], [6.71, 3.96, 8.49], [2.81, 4.89, 8.2], [6.08, 5.49, 9.65], [-3.44, 2.95, 9.95], [-0.64, 3.02, 8.88], [-1.59, 2.36, 10.51], [0.02, 1.65, 11.18], [-2.76, 1.69, 12.03], [-1.35, 4.07, 11.58], [1.32, 4.08, 11.95], [5.5, 4.8, 13.04], [6.78, 5.6, 14.17], [4.03, 5.61, 14.18], [-0.12, 3.21, 14.2], [-2.9, 3.2, 14.21], [1.35, 2.4, 15.34], [5.4, 6.39, 16.48], [-0.12, 1.59, 16.49], [1.26, 3.98, 16.51], [-1.52, 4.0, 16.52], [8.27, 4.8, 17.65], [4.01, 5.6, 18.79], [6.8, 5.61, 18.79], [-2.89, 3.21, 18.82], [-0.14, 3.2, 18.82], [-1.41, 2.4, 19.96], [-0.12, 1.66, 21.09], [-2.81, 1.69, 21.28], [-1.39, 4.03, 21.06], [1.39, 4.03, 21.81], [5.24, 4.76, 22.31], [6.46, 5.42, 23.73], [3.49, 5.17, 23.28], [-0.74, 3.27, 23.67], [4.3, 6.89, 25.28], [-0.15, 1.5, 24.5], [2.56, 4.54, 25.82], [-1.52, 1.76, 25.87], [-5.77, 3.51, 43.27], [1.09, 7.43, 43.1], [-5.81, 5.2, 43.1], [-0.14, 0.31, 43.1], [-0.24, 8.31, 42.23], [-3.0, 3.52, 41.96], [-0.24, 6.82, 40.97], [6.78, 4.26, 40.97], [-7.25, 4.26, 40.97], [-5.77, 3.52, 40.1], [-0.24, 8.31, 39.63], [-5.77, 4.98, 38.8], [-4.5, 2.78, 38.8], [1.26, 7.58, 38.8], [1.15, 1.12, 37.97], [-5.77, 3.52, 37.48], [-7.15, 4.45, 36.65], [-4.27, 4.25, 36.65], [6.57, 4.25, 36.65], [-0.24, 8.31, 35.82], [1.15, 5.91, 35.33], [-0.24, 0.18, 34.5], [1.03, 7.58, 34.5], [-1.51, 7.58, 34.5], [-5.77, 3.52, 33.67], [-0.24, 8.31, 33.18], [2.53, 6.84, 32.35], [-7.04, 4.25, 32.35], [-4.5, 4.25, 32.35], [1.15, 1.12, 31.51], [-5.77, 3.52, 31.01], [1.13, 7.4, 30.19], [-5.85, 5.2, 30.16], [-0.12, 0.36, 30.19], [-0.23, 8.32, 29.14], [1.13, 5.9, 28.92], [-0.2, 6.76, 28.02], [6.73, 4.27, 28.03], [-7.2, 4.31, 28.08], [-5.8, 3.44, 27.54], [-1.62, 5.91, 43.27], [-3.06, 5.03, 43.1], [-1.66, 7.6, 43.1], [4.01, 2.71, 43.1], [-4.39, 5.91, 42.23], [1.15, 5.91, 41.96], [-4.39, 4.42, 40.97], [2.63, 1.87, 40.97], [-3.1, 6.66, 40.97], [-1.62, 5.91, 40.1], [-4.39, 5.91, 39.63], [-1.62, 7.38, 38.8], [-0.35, 5.18, 38.8], [-2.89, 5.18, 38.8], [5.3, 3.52, 37.97], [-1.62, 5.92, 37.48], [-3.0, 6.84, 36.65], [-0.12, 6.65, 36.65], [2.42, 1.85, 36.65], [-4.39, 5.91, 35.82], [-3.0, 3.52, 35.33], [3.91, 2.58, 34.5], [-3.12, 5.18, 34.5], [-5.66, 5.18, 34.5], [-1.62, 5.91, 33.67], [-4.39, 5.92, 33.18], [-1.62, 4.45, 32.35], [-2.89, 6.65, 32.35], [-0.35, 6.65, 32.35], [5.3, 3.52, 31.51], [-1.62, 5.91, 31.01], [-3.03, 5.0, 30.17], [-1.71, 7.59, 30.18], [4.03, 2.76, 30.19], [-4.39, 5.92, 29.12], [-3.04, 3.51, 28.9], [-4.39, 4.36, 28.0], [2.59, 1.94, 28.0], [-3.05, 6.7, 28.1], [-1.62, 5.87, 27.57], [2.53, 3.51, 43.27], [1.09, 2.63, 43.1], [2.49, 5.2, 43.1], [-0.14, 5.1, 43.1], [-0.24, 3.51, 42.23], [5.3, 3.52, 41.96], [-0.24, 2.03, 40.97], [-1.52, 4.26, 40.97], [1.05, 4.26, 40.97], [2.53, 3.52, 40.1], [-0.24, 3.52, 39.63], [2.53, 4.98, 38.8], [3.8, 2.78, 38.8], [1.26, 2.78, 38.8], [1.15, 5.91, 37.97], [2.53, 3.52, 37.48], [1.15, 4.45, 36.65], [4.03, 4.25, 36.65], [-1.73, 4.25, 36.65], [-0.24, 3.52, 35.82], [1.15, 1.12, 35.33], [-0.24, 4.98, 34.5], [1.03, 2.78, 34.5], [-1.51, 2.78, 34.5], [2.53, 3.52, 33.67], [-0.24, 3.52, 33.18], [2.53, 2.05, 32.35], [1.26, 4.25, 32.35], [3.8, 4.25, 32.35], [1.15, 5.91, 31.52], [2.53, 3.51, 31.02], [1.15, 2.59, 30.2], [2.43, 5.18, 30.22], [-0.13, 5.16, 30.2], [-0.23, 3.5, 29.2], [1.2, 1.14, 28.88], [-0.19, 1.97, 28.12], [-1.58, 4.22, 28.1], [1.08, 4.29, 28.09], [2.53, 3.61, 27.4], [-1.62, 1.11, 43.27], [5.24, 5.03, 43.1], [-1.66, 2.8, 43.1], [-4.29, 2.71, 43.1], [3.91, 5.91, 42.23], [1.15, 1.12, 41.96], [3.91, 4.42, 40.97], [2.63, 6.66, 40.97], [-3.1, 1.86, 40.97], [-1.62, 1.12, 40.1], [3.91, 5.91, 39.63], [-1.62, 2.58, 38.8], [-0.35, 0.38, 38.8], [5.41, 5.18, 38.8], [-3.0, 3.52, 37.97], [-1.62, 1.12, 37.48], [-3.0, 2.05, 36.65], [-0.12, 1.85, 36.65], [2.42, 6.65, 36.65], [3.91, 5.91, 35.82], [5.3, 3.52, 35.33], [-4.39, 2.58, 34.5], [5.18, 5.18, 34.5], [2.64, 5.18, 34.5], [-1.62, 1.12, 33.67], [3.91, 5.92, 33.18], [6.68, 4.45, 32.35], [-2.89, 1.85, 32.35], [-0.35, 1.85, 32.35], [-3.0, 3.51, 31.51], [-1.62, 1.11, 31.03], [5.29, 4.99, 30.21], [-1.72, 2.78, 30.21], [-4.28, 2.77, 30.2], [3.92, 5.9, 29.23], [5.33, 3.52, 28.9], [3.94, 4.36, 28.12], [2.59, 6.61, 28.14], [-3.07, 1.88, 28.11], [-1.61, 1.14, 27.57]], "largest_force_eV_per_A": 0.14}, "notes_on_the_results": {"warnings": ["The slab of PtF₄ carries a field, by which its levels are put 0.21 eV higher at the interface than in its middle. The values are less sure for that.", "Alone, the slab of PtF₄ has states deep in its gap, as a face that isn't fully reconstructed does. Its bare levels, the dipole and the work may therefore be far from a real surface's, and so may the line-up where the crystals hardly bond.", "The joined cell has next to no gap in r²SCAN, so the offsets depend on how the states there are filled.", "The joined cell has rearranged, moving an atom of F in PtF₄ by 3.6 Å, and another search could end elsewhere.", "Alone, the slab of PtF₄ has rearranged, moving an atom of F by 2.2 Å, much as in the joined cell. Its bare levels are that slab's, and the work is measured against it."]}, "run_times": ["structure search with the learned potential PET-MAD and D3 (280 atoms): 1,286 s on 16 vCPUs (AMD EPYC).", "r²SCAN+rVV10 potentials and edges of a bulk crystal in our DFT code, 2 runs (10 atoms): 8 to 12 s each on 16 vCPUs (AMD EPYC).", "HSE06 band edges of a bulk crystal in our DFT code, 2 runs (10 atoms): 19 to 20 s each on 16 vCPUs (AMD EPYC, Intel Xeon).", "r²SCAN+rVV10 relaxation of a slab in our DFT code, 3 runs (120 to 280 atoms): 91 to 1,075 s each on 16 vCPUs (AMD EPYC, Intel Xeon).", "r²SCAN+rVV10 single point of a slab in our DFT code (280 atoms): 635 s on 60 vCPUs (Intel Xeon).", "r²SCAN+rVV10 single point of a slab in our DFT code, 2 runs (120 to 160 atoms): 88 to 128 s each on 16 vCPUs (AMD EPYC)."]}